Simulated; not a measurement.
{"formula": "Ta10Nb3", "space_group": "P-1", "property": "Bader charges", "method": {"name": "r²SCAN, with Bader's analysis of the density", "program": "our DFT code", "known_error": "In our tests on over 100 crystals, our DFT code's and VASP's mean charges of an element differed by 0.01 e in the median, and by about 0.3 e at most, in perchlorates, where our DFT code's match a calculation with all the electrons."}, "notes": ["A Bader charge is not an oxidation state: in a salt it's usually smaller, and in an alloy it also counts how the atoms share the space.", "Our own script averages the atoms' charges, and gives any maximum of the density on a bond between two like atoms of a non-metal or metalloid to those atoms.", "Electrons between the atoms, as in an electride, count as an atom's unless the density has a maximum there.", "The values leave out spin–orbit coupling."], "structure": {"cell": {"a": 5.472, "b": 5.479, "c": 8.105, "alpha": 104.29, "beta": 89.93, "gamma": 95.26}, "sites": [["Ta", "2i", 0.0754, 0.8465, 0.3083], ["Ta", "2i", 0.1547, 0.6908, 0.6143], ["Ta", "2i", 0.3133, 0.3828, 0.2292], ["Ta", "2i", 0.3852, 0.2294, 0.5359], ["Ta", "2i", 0.4567, 0.0838, 0.8467], ["Nb", "1a", 0, 0, 0], ["Nb", "2i", 0.2254, 0.5443, 0.9232]], "relaxed_in": "r²SCAN", "starting_structure": "a guess, made by putting other elements into another crystal's structure, and relaxing or resizing it with learned potentials"}, "values": {"mean_charges_e": {"Ta": -0.03, "Nb": 0.09}, "mean_basin_volumes_Å3": {"Ta": 18.3, "Nb": 17.2}}, "ground_state": {"method": "r²SCAN", "program": "our DFT code", "energy_above_hull_meV_per_atom": 5, "magnetic_order": "none"}, "run_times": {"this_property": ["Our DFT code, r²SCAN single point with Bader charges (13 atoms, 400 k-points): 32 s on 16 vCPUs (AMD EPYC)."]}}